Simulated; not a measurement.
{"capacitor": "A film of polar (Pca2₁) Hf₀.₅Zr₀.₅O₂ (001), 8 cation planes thick, at the polar bulk's lattice, between CoAl(110) electrodes, polarised upwards, with one O moved from the film's outermost layer into the electrode at the top face", "model": "It's a periodic stack at 0 K, which starts as one domain with abrupt, coherent interfaces, though the search may move their outermost anions. One slab of the electrode joins the film's top to the next image's bottom, which shorts the capacitor. The cell's area is 79.2 Å², each plane has 6 of the film's cations, and the electrodes are strained onto it. The alloy is one ordered arrangement, with the same composition in every layer, so its gap can differ from a random alloy's. Unless a change is named, the film starts stoichiometric, with each face ending in half of a plane of O, one for each outermost cation. Polarisation is counted from the cubic fluorite's, with every O kept between its two planes of cations.", "method": "Plane-wave PAW DFT in VASP 6.6.1 at 520 eV, with 2 irreducible k-points, Gaussian smearing of 0.15 eV and no spin. For each face the learned potential PET-MAD proposed structures, from a basin-hopping search of the registry and the outermost atoms' places, at one orientation of the electrode. Where it found several low ones, they were ranked by three DFT steps each, in a film of 6 cation planes whose middle was held as in the bulk. The whole stack's atoms and its third cell vector were then relaxed in r²SCAN+rVV10, with PET-MAD proposing the steps. Every other method is a single point on that structure. In that relaxed stack PET-MAD tried 18 anions to take and 24 places for the atom. After three DFT steps its best starts had 0.00 eV and 0.00 eV over the one that was relaxed in r²SCAN+rVV10, as a neutral cell. The defect repeats every 79 Å² (1.3×10¹⁴ cm⁻²), with its nearest image 5.2 Å away. A defect can trade electrons with the electrodes, and a charged one is then a sheet of charge, which can cost more than a dilute one would. No atom enters or leaves the cell. Where atoms took each other's sites, the defect is given where it ended. The emptied site is carried with the cation planes beside it. The bands' shifts are those of the electrostatic potential at the cations. A barrier is the distance from the Fermi level to the film's band edge, extrapolated to its outermost cations along the straight line of the electrostatic potential at its middle's atoms, whose slope is the field. In a polar (001) fluorite that line is fitted with a tail from each face, which falls to 31% a plane, so its field is the one that the middle would have without the faces' distortions. r²SCAN+rVV10's edges are those of a crystal that repeats the film's middle, on a Γ-centred mesh and without spin–orbit coupling. A layer's offset is null where it lacks a fifth or more of the bulk's anions. The outermost layer has the O on both sides of the outermost cations.", "known_errors": "Against measurements of which electrode takes more oxygen from Hf₀.₅Zr₀.₅O₂, three of four pairs are in the right order, which just misses our mark. TiN rightly comes before RuO₂, Mo and Pt, but W wrongly comes after Pt, by 0.3 eV (9%). Faces of nearly the same energy can have very different barriers, and the search can miss a lower one. Between HfO₂, Hf₀.₅Zr₀.₅O₂ and ZrO₂ on one electrode, beyond the usual shift between those films, 30% of the barriers differed by over 0.25 eV (14% of their mean), and the worst by 2.5 eV, which can reverse the change on switching. So such a difference may come from the face that was found, and not from the film or electrode.", "numerical_checks": "The relaxation took 5 DFT points, and left a largest force of 0.016 eV/Å. A single point with spin ended with moments of up to 0.91 µB, on Co, and an energy 0.143 eV a cell lower.", "doubts": ["The electrode is strained by up to 6.9%.", "In the capacitor that it's compared with, spin moves r²SCAN+rVV10's barriers by up to 0.114 eV (2.5% of its gap), and the voltage across the film from 1.178 to 1.279 V (by 9%)."], "the_film's_bulk": {"lattice": "stress-free", "atoms_in_its_cell": 12, "that_cell's_r²SCAN+rVV10_edges_A": [5.245, 5.035, 5.057], "angles_deg": [90.0, 90.0, 90.0], "gaps_eV": {"r²SCAN+rVV10": 4.59, "PBEsol": 4.03, "LDA": 3.97, "RPBE": 4.14, "TASK": 5.33, "HSE06": 5.75}, "the_polar_phase's_r²SCAN+rVV10_polarisation_across_the_film_uC_per_cm2": 54.7, "its_PBEsol_optical_permittivity": 5.22}, "the_electrodes": {"crystal": "CsCl-type CoAl", "face": "CoAl(110)", "r²SCAN+rVV10_bulk_a_b_c_A": [2.817, 2.817, 2.817], "principal_strains_to_fit_the_film_percent": [-5.2, -6.9], "atomic_planes": 5, "atoms_in_its_first_plane": {"Al": 8, "Co": 8}}, "energy_to_make_it_eV": {"r²SCAN+rVV10": 2.93, "PBEsol": 2.67, "LDA": 2.52, "RPBE": 2.98, "the_methods_agree_in_sign": "yes", "PBEsol_on_a_finer_k-mesh": 2.69, "r²SCAN+rVV10_with_spin": 3.05}, "without_the_defect": {"outcome": "It stays polar, with 119% of the bulk's polarisation across its middle.", "r²SCAN+rVV10_barriers_at_the_bottom_and_top_eV": {"for_electrons": [1.27, 2.44], "for_holes": [3.37, 2.19]}, "r²SCAN+rVV10_upward_field_MV_per_cm": 6.7}, "r²SCAN+rVV10_surroundings": {"the_emptied_site": {"height_above_the_bottom_cation_plane_A": 17.53, "its_nearest_atoms_before_A": "Al 1.93; Zr 2.04; Hf 2.11; Zr 2.47; O 2.55; O 2.61; O 2.61; O 2.65", "and_after_A": "O 1.78; Zr 1.90; O 2.21; Hf 2.22; Al 2.40; O 2.46; O 2.48; Zr 2.55"}, "the_moved_or_added_atom": {"height_above_the_bottom_cation_plane_A": 20.99, "its_nearest_atoms_A": "Al 1.83; Al 1.87; Al 1.88; Co 1.93; Co 1.94; Al 2.81; Al 2.83; Co 2.85", "Bader_charge_e": -1.56, "depth_past_the_electrode's_first_plane_of_metal_A": 1.09}, "electrons_that_the_electrode's_own_atoms_gain_at_the_bottom_and_top_by_Bader": [0.14, -0.96], "cation_planes_from_the_bottom": {"height_A": [0.0, 2.51, 5.04, 7.56, 10.08, 12.6, 15.09, 17.51], "cations'_offset_above_their_layer's_anions_A": [null, 0.31, 0.32, 0.32, 0.33, 0.33, 0.33, null], "that_offset_in_the_bulk_A": [0.29, 0.29, 0.29, 0.29, 0.29, 0.29, 0.29, 0.29], "states_at_the_Fermi_level_per_eV_and_cation": [0.033, 0.0025, 0.00011, 1.1e-05, 3e-05, 0.00039, 0.005, 0.084], "cations'_mean_Bader_charge_e": [2.53, 2.67, 2.67, 2.67, 2.67, 2.67, 2.66, 2.3], "that_offset_without_the_defect_A": [null, 0.33, 0.34, 0.34, 0.35, 0.35, 0.37, null], "the_defect's_shift_of_the_bands_against_the_Fermi_level_eV": [-0.07, -0.14, -0.21, -0.28, -0.35, -0.42, -0.44, -0.19]}}, "r²SCAN+rVV10_structure": {"formula": "O96Hf24Zr24Al40Co40", "cell_A": [[5.245, 0.0, 0.0], [0.005, 15.105, 0.0], [0.843, 3.247, 31.15]], "only_these_atoms_are_printed": "those within 4.5 Å of the defect", "the_emptied_site_x_y_z_A": [2.18, 6.95, 17.53], "atoms_x_y_z_A": "O 1.91 6.65 13.32; O 1.22 8.98 13.88; O 3.93 8.52 13.89; Zr 2.46 7.67 15.10; Hf 5.06 4.87 15.15; O 3.40 5.94 15.63; O 0.99 6.39 16.33; O 1.24 3.85 16.40; O 1.33 8.97 16.40; O 3.92 8.48 16.46; O 3.88 3.61 16.54; O 2.09 11.94 17.25; Hf 0.10 12.63 17.33; Zr 2.53 5.09 17.44; Zr 2.82 10.02 17.52; Hf 0.13 7.78 17.69; O 4.14 6.17 18.18; Co 1.94 12.34 19.11; Al 0.26 10.48 19.14; Al 3.14 6.93 19.73; Co 4.46 4.96 19.85; Co 1.77 8.80 19.89; Co 4.57 12.48 19.92; Co 1.85 4.98 19.95; Al 0.63 14.30 19.98; Co 4.44 8.74 20.09; Al 3.16 14.24 20.20; Al 0.57 6.87 20.27; Al 3.15 10.65 20.30; O 1.90 11.86 20.99; Al 0.56 12.50 22.06; Al 0.53 8.76 22.10; Co 4.52 14.39 22.11; Al 3.16 8.74 22.12; Al 3.19 12.52 22.18; Co 1.86 14.46 22.20; Co 4.49 10.63 22.29; Co 1.84 10.54 22.40; Al 3.18 14.43 24.17; Al 0.56 14.43 24.18; Co 4.50 12.54 24.23; Co 1.86 12.54 24.23; Al 0.54 10.64 24.32; Al 3.18 10.64 24.32"}, "run_times": ["r²SCAN+rVV10 relaxation of the film's bulk crystal in VASP (12 atoms): 974 s on 32 vCPUs (AMD EPYC).", "r²SCAN+rVV10, PBEsol, LDA, RPBE, TASK band edges of the film's bulk crystal in VASP (12 atoms): 110 s on 32 vCPUs (AMD EPYC).", "HSE06 band edges of the film's bulk crystal in VASP (12 atoms): 2,856 s on 32 vCPUs (AMD EPYC).", "r²SCAN+rVV10 Berry phases and PBEsol optical permittivity of the film's bulk crystal in VASP (12 atoms): 1,084 s on 32 vCPUs (AMD EPYC).", "r²SCAN+rVV10 relaxation of an electrode's bulk crystal in VASP (2 atoms): 168 s on 16 vCPUs (AMD EPYC).", "search for an interface's structure with the learned potential PET-MAD, 2 runs (152 atoms): 1,067 to 1,241 s each on 32 vCPUs (AMD EPYC).", "first relaxation of a capacitor with the learned potential PET-MAD, 8 runs (188 to 224 atoms): 20 to 85 s each on 8 vCPUs (AMD EPYC, Intel Xeon).", "r²SCAN+rVV10 relaxation of a capacitor in VASP, with steps from PET-MAD, 14 runs (188 to 224 atoms): 2,325 to 12,995 s each on 32 vCPUs (AMD EPYC, Intel Xeon).", "search for a defect's site with the learned potential PET-MAD, 2 runs (224 atoms): 409 to 510 s each on 32 vCPUs (AMD EPYC, Intel Xeon).", "r²SCAN+rVV10 single point of a capacitor in VASP, with Bader charges by critic2, 2 runs (224 atoms): 2,309 to 2,404 s each on 32 vCPUs (AMD EPYC).", "PBEsol, LDA, RPBE single points of a capacitor in VASP, 2 runs (224 atoms): 1,947 to 2,254 s each on 32 vCPUs (AMD EPYC).", "PBEsol single point of a capacitor in VASP, 2 runs (224 atoms): 1,532 to 1,585 s each on 32 vCPUs (AMD EPYC).", "r²SCAN+rVV10 single point of a capacitor with spin in VASP, 2 runs (224 atoms): 3,041 to 5,606 s each on 32 vCPUs (AMD EPYC).", "single points of a capacitor in VASP, with no result: 2,812 s on 32 vCPUs (AMD EPYC).", "r²SCAN+rVV10 band edges and Berry phase of a crystal that repeats the film's middle in VASP (12 atoms): 76 s on 32 vCPUs (AMD EPYC)."]}